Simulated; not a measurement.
{"series": "O replaced by 2 F, on a rearranged form of fluorinated β-Ga₂O₃(010), with terminal F and bridging F", "what_changes": "the coverage", "about": "These values are gathered from the members' own records, and the series may have further members that aren't given here. A pair of members is compared in the methods that have both. The methods disagree on it if two put it in opposite orders, each by more than any stated margin, and it's otherwise too close to tell if one is within that margin. Signs are counted likewise. A percentage is null where the mean size is within the margin. Agreement between methods doesn't show that they're right.", "quantities": [{"quantity": "the mean energy of O(surface) + 2 HF(g) → 2 F(surface) + H₂O(g), in eV", "methods_and_checks": ["r²SCAN+rVV10, on the lowest structures that a search on learned potentials and DFT's relaxations found. A mean or a change counts from the starting surface. RPBE, rev-vdW-DF2 and HSE06 are single points on the r²SCAN+rVV10 structures and lattice, and of those only rev-vdW-DF2 has dispersion. The cell keeps the untreated lattice, so a modified layer can be strained. Energies have no zero-point, thermal or spin–orbit terms, and none is a barrier. These values haven't been checked against measurements. The starting surface is a rearranged form, which a search with nothing added found below the surface as it was first made."], "members": [{"member": "0.7 per nm², or 1/2 for each (1×1) cell of the unreconstructed face", "note": "Back bonds broken in the cell, besides those of the atoms that were exchanged: 16 (8 of them to the starting surface's bridging OH, NHₓ or F). Added atoms that lie beneath a neighbour: 0. Atoms other than H, N, O, S and halogens that lie over 1.2 Å from the starting places that they best match: 2 Ga (up to 3.9 Å; 2 lifted by over 1.5 Å, and at most 1.6). New bonds among the surface's own atoms: 5 Ga–F and 9 Ga–O.", "r²SCAN+rVV10": -1.04, "RPBE": -1.44, "rev-vdW-DF2": -0.93, "HSE06": -1.3}, {"member": "1.5 per nm², or 1 for each (1×1) cell of the unreconstructed face", "note": "Back bonds broken in the cell, besides those of the atoms that were exchanged: 14 (8 of them to the starting surface's bridging OH, NHₓ or F). Added atoms that lie beneath a neighbour: 0. Atoms other than H, N, O, S and halogens that lie over 1.2 Å from the starting places that they best match: 2 Ga (up to 3.8 Å; 2 lifted by over 1.5 Å, and at most 1.6). New bonds among the surface's own atoms: 5 Ga–F and 8 Ga–O.", "r²SCAN+rVV10": -1.34, "RPBE": -1.2, "rev-vdW-DF2": -1.12, "HSE06": -1.3}, {"member": "2.2 per nm², or 3/2 for each (1×1) cell of the unreconstructed face", "note": "Back bonds broken in the cell, besides those of the atoms that were exchanged: 11 (6 of them to the starting surface's bridging OH, NHₓ or F). Added atoms that lie beneath a neighbour: 0. Atoms other than H, N, O, S and halogens that lie over 1.2 Å from the starting places that they best match: 2 Ga (up to 4.2 Å; 1 lifted by over 1.5 Å, and at most 2.2). New bonds among the surface's own atoms: 4 Ga–F and 5 Ga–O.", "r²SCAN+rVV10": -1.01, "RPBE": -0.76, "rev-vdW-DF2": -0.77, "HSE06": -0.89}, {"member": "2.9 per nm², or 2 for each (1×1) cell of the unreconstructed face", "note": "Back bonds broken in the cell, besides those of the atoms that were exchanged: 17 (10 of them to the starting surface's bridging OH, NHₓ or F). Added atoms that lie beneath a neighbour: 0. Atoms other than H, N, O, S and halogens that lie over 1.2 Å from the starting places that they best match: 5 Ga (up to 5.0 Å; 1 lifted by over 1.5 Å, and at most 2.0). New bonds among the surface's own atoms: 10 Ga–O and 7 Ga–F. These changes count from the rearranged start. Of the back bonds of the surface as it was first made it breaks fewer (15), so some may only undo that rearrangement.", "r²SCAN+rVV10": -0.97, "RPBE": -0.74, "rev-vdW-DF2": -0.78, "HSE06": -0.79}, {"member": "4.4 per nm², or 3 for each (1×1) cell of the unreconstructed face", "note": "Back bonds broken in the cell, besides those of the atoms that were exchanged: 20 (11 of them to the starting surface's bridging OH, NHₓ or F). Added atoms that lie beneath a neighbour: 1. Atoms other than H, N, O, S and halogens that lie over 1.2 Å from the starting places that they best match: 4 Ga (up to 4.0 Å; 2 lifted by over 1.5 Å, and at most 2.4). New bonds among the surface's own atoms: 8 Ga–F and 11 Ga–O. These changes count from the rearranged start. Of the back bonds of the surface as it was first made it breaks fewer (15), so some may only undo that rearrangement.", "r²SCAN+rVV10": -0.96, "RPBE": -0.76, "rev-vdW-DF2": -0.76, "HSE06": -0.82}], "agreement": {"margin": 0.03, "all methods": {"on_each_member's_sign": {"agree": 5, "disagree": 0}, "on_each_pair's_order": {"agree": 5, "disagree": 1, "too_close_to_tell": 4}}, "RPBE against r²SCAN+rVV10": {"on_each_member's_sign": {"agree": 5, "disagree": 0}, "on_each_pair's_order": {"agree": 5, "disagree": 1, "too_close_to_tell": 4}, "mean_difference": 0.084, "mean_absolute_difference_as_percent_of_the_mean_size": 22.9, "mean_absolute_difference_in_changes_between_members_as_percent_of_their_mean_size": 167.5}, "rev-vdW-DF2 against r²SCAN+rVV10": {"on_each_member's_sign": {"agree": 5, "disagree": 0}, "on_each_pair's_order": {"agree": 6, "disagree": 0, "too_close_to_tell": 4}, "mean_difference": 0.192, "mean_absolute_difference_as_percent_of_the_mean_size": 18.0, "mean_absolute_difference_in_changes_between_members_as_percent_of_their_mean_size": 34.9}, "HSE06 against r²SCAN+rVV10": {"on_each_member's_sign": {"agree": 5, "disagree": 0}, "on_each_pair's_order": {"agree": 7, "disagree": 0, "too_close_to_tell": 3}, "mean_difference": 0.044, "mean_absolute_difference_as_percent_of_the_mean_size": 13.9, "mean_absolute_difference_in_changes_between_members_as_percent_of_their_mean_size": 118.1}}}, {"quantity": "the rise of the vacuum level over the slab's inside, in eV", "methods_and_checks": ["r²SCAN+rVV10, on the lowest structures that a search on learned potentials and DFT's relaxations found. A mean or a change counts from the starting surface. RPBE, rev-vdW-DF2 and HSE06 are single points on the r²SCAN+rVV10 structures and lattice, and of those only rev-vdW-DF2 has dispersion. The cell keeps the untreated lattice, so a modified layer can be strained. Energies have no zero-point, thermal or spin–orbit terms, and none is a barrier. These values haven't been checked against measurements. The starting surface is a rearranged form, which a search with nothing added found below the surface as it was first made. A rebuilt layer's shift of levels depends on the structure that its search ended in, which all the methods share. In 76 such layers a second search moved it by a mean 22% (0.24 eV) in r²SCAN+rVV10, and by up to 2 eV, with a change of sign. It moved 78 plain overlayers' shifts by a mean 4%, and seven of those by 0.05 to 0.5 eV."], "members": [{"member": "0.7 per nm², or 1/2 for each (1×1) cell of the unreconstructed face", "r²SCAN+rVV10": -0.01, "RPBE": 0.0, "rev-vdW-DF2": -0.01, "HSE06": -0.01}, {"member": "1.5 per nm², or 1 for each (1×1) cell of the unreconstructed face", "r²SCAN+rVV10": 0.09, "RPBE": 0.1, "rev-vdW-DF2": 0.1, "HSE06": 0.09}, {"member": "2.2 per nm², or 3/2 for each (1×1) cell of the unreconstructed face", "r²SCAN+rVV10": 0.11, "RPBE": 0.12, "rev-vdW-DF2": 0.11, "HSE06": 0.12}, {"member": "2.9 per nm², or 2 for each (1×1) cell of the unreconstructed face", "r²SCAN+rVV10": 0.08, "RPBE": 0.1, "rev-vdW-DF2": 0.09, "HSE06": 0.09}, {"member": "4.4 per nm², or 3 for each (1×1) cell of the unreconstructed face", "r²SCAN+rVV10": 0.23, "RPBE": 0.25, "rev-vdW-DF2": 0.24, "HSE06": 0.24}], "agreement": {"margin": 0.03, "all methods": {"on_each_member's_sign": {"agree": 4, "disagree": 0, "too_close_to_tell": 1}, "on_each_pair's_order": {"agree": 7, "disagree": 0, "too_close_to_tell": 3}}, "RPBE against r²SCAN+rVV10": {"on_each_member's_sign": {"agree": 4, "disagree": 0, "too_close_to_tell": 1}, "on_each_pair's_order": {"agree": 7, "disagree": 0, "too_close_to_tell": 3}, "mean_difference": 0.014, "mean_absolute_difference_as_percent_of_the_mean_size": 13.5, "mean_absolute_difference_in_changes_between_members_as_percent_of_their_mean_size": 5.9}, "rev-vdW-DF2 against r²SCAN+rVV10": {"on_each_member's_sign": {"agree": 4, "disagree": 0, "too_close_to_tell": 1}, "on_each_pair's_order": {"agree": 7, "disagree": 0, "too_close_to_tell": 3}, "mean_difference": 0.006, "mean_absolute_difference_as_percent_of_the_mean_size": 5.8, "mean_absolute_difference_in_changes_between_members_as_percent_of_their_mean_size": 5.9}, "HSE06 against r²SCAN+rVV10": {"on_each_member's_sign": {"agree": 4, "disagree": 0, "too_close_to_tell": 1}, "on_each_pair's_order": {"agree": 7, "disagree": 0, "too_close_to_tell": 3}, "mean_difference": 0.006, "mean_absolute_difference_as_percent_of_the_mean_size": 5.8, "mean_absolute_difference_in_changes_between_members_as_percent_of_their_mean_size": 5.9}}}, {"quantity": "the energy to take off GaF₃(g), in eV", "methods_and_checks": ["r²SCAN+rVV10. Each value is one local removal from the lowest structure that a search found, with ligands from within 5 Å. What stays behind was only relaxed, so a value is an upper bound, and can jump by several eV between members with the atom that was within reach and how well its hole heals. All the methods share those structures, so their agreement doesn't make such a jump a trend in etching. None has been checked against a measurement. RPBE, rev-vdW-DF2 and HSE06 are single points on the r²SCAN+rVV10 structures and lattice, and of those only rev-vdW-DF2 has dispersion. The cell keeps the untreated lattice, so a modified layer can be strained. Energies have no zero-point, thermal or spin–orbit terms, and none is a barrier."], "members": [{"member": "0.7 per nm², or 1/2 for each (1×1) cell of the unreconstructed face", "note": "Bonds cut: 3 Ga–O and 3 Ga–F. It had 3 of its 3 ligands already. With the rest in its lowest known form it would be 4.84 eV in r²SCAN+rVV10.", "r²SCAN+rVV10": 5.59, "RPBE": 2.94, "rev-vdW-DF2": 4.52, "HSE06": 4.43}, {"member": "1.5 per nm², or 1 for each (1×1) cell of the unreconstructed face", "note": "Bonds cut: 1 Ga–O and 4 Ga–F. It had 3 of its 3 ligands, but by the net change it left 1 of those behind, and took 1 from other atoms.", "r²SCAN+rVV10": 3.76, "RPBE": 2.15, "rev-vdW-DF2": 3.07, "HSE06": 3.03}, {"member": "2.2 per nm², or 3/2 for each (1×1) cell of the unreconstructed face", "note": "Bonds cut: 4 Ga–F. It had 3 of its 3 ligands already.", "r²SCAN+rVV10": 2.22, "RPBE": 0.67, "rev-vdW-DF2": 1.57, "HSE06": 1.51}, {"member": "2.9 per nm², or 2 for each (1×1) cell of the unreconstructed face", "note": "Bonds cut: 5 Ga–F. It had 3 of its 3 ligands already.", "r²SCAN+rVV10": 3.59, "RPBE": 1.55, "rev-vdW-DF2": 2.77, "HSE06": 2.65}, {"member": "4.4 per nm², or 3 for each (1×1) cell of the unreconstructed face", "note": "Bonds cut: 4 Ga–F. It had 3 of its 3 ligands already.", "r²SCAN+rVV10": 2.91, "RPBE": 1.12, "rev-vdW-DF2": 2.21, "HSE06": 1.98}], "agreement": {"margin": 0.03, "all methods": {"on_each_member's_sign": {"agree": 5, "disagree": 0}, "on_each_pair's_order": {"agree": 10, "disagree": 0}}, "RPBE against r²SCAN+rVV10": {"on_each_member's_sign": {"agree": 5, "disagree": 0}, "on_each_pair's_order": {"agree": 10, "disagree": 0}, "mean_difference": -1.93, "mean_absolute_difference_as_percent_of_the_mean_size": 53.3, "mean_absolute_difference_in_changes_between_members_as_percent_of_their_mean_size": 34.7}, "rev-vdW-DF2 against r²SCAN+rVV10": {"on_each_member's_sign": {"agree": 5, "disagree": 0}, "on_each_pair's_order": {"agree": 10, "disagree": 0}, "mean_difference": -0.786, "mean_absolute_difference_as_percent_of_the_mean_size": 21.7, "mean_absolute_difference_in_changes_between_members_as_percent_of_their_mean_size": 12.8}, "HSE06 against r²SCAN+rVV10": {"on_each_member's_sign": {"agree": 5, "disagree": 0}, "on_each_pair's_order": {"agree": 10, "disagree": 0}, "mean_difference": -0.894, "mean_absolute_difference_as_percent_of_the_mean_size": 24.7, "mean_absolute_difference_in_changes_between_members_as_percent_of_their_mean_size": 14.6}}}]}